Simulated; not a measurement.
{"series": "Adsorption of oxidants on hydroxylated tetragonal SrTiO₃(001), SrO-ended, with 3.3 OH that bridge two Sr and 3.3 lattice OH per nm²", "what_changes": "the oxidant", "about": "These values are gathered from the members' own records, and the series may have further members that aren't given here. A pair of members is compared in the methods that have both. The methods disagree on it if two put it in opposite orders, each by more than any stated margin, and it's otherwise too close to tell if one is within that margin. Signs are counted likewise. A percentage is null where the mean size is within the margin. Agreement between methods doesn't show that they're right.", "quantities": [{"quantity": "adsorption energy, in eV", "methods_and_checks": ["Plane-wave PAW DFT, with one adsorbate in a periodic slab's cell. A learned potential proposed the poses, r²SCAN+rVV10 relaxed the best, and the other functionals took its lowest structure, which they relaxed again on metals and left as it was elsewhere, so another form may be lower in them. Each value is for the lowest structure found in which the adsorbate stays whole, counted from the clean slab and the free adsorbate, and is negative for binding. A member that reacted in every start, or in effect in its lowest structure, is missing. Reactions weren't searched for and no barrier was calculated, so a member with no remark on a lower product may be only metastable too. Members can also differ in their cell, as each one's coverage shows, and unlike surfaces in their slab's thickness and in how fully they're ended."], "members": [{"member": "H2O", "note": "0.8 per nm²; O bonded to the surface's Sr at 2.65 Å, hydrogen-bonded; counted from a metastable form of the clean slab; its class is unchecked against measurements", "r²SCAN+rVV10": -0.94, "rev-vdW-DF2": -0.83, "RPBE-D3": -0.77, "HSE06-D3": -0.86, "ωB97M-V": -0.9}, {"member": "O2", "note": "0.8 per nm²; O partly bonded to the surface's Sr at 3.09 Å; counted from a metastable form of the clean slab; its class is unchecked against measurements", "r²SCAN+rVV10": -0.21, "rev-vdW-DF2": -0.16, "RPBE-D3": -0.1, "HSE06-D3": -0.16, "ωB97M-V": -0.19}, {"member": "O3", "note": "0.8 per nm²; O bonded to the surface's Sr at 2.65 Å; counted from a metastable form of the clean slab; the search also met a lower product of a reaction, at -1.39 eV in r²SCAN+rVV10; its class is unchecked against measurements; its own record has a doubt", "r²SCAN+rVV10": -1.02, "rev-vdW-DF2": -0.89, "RPBE-D3": -0.65, "HSE06-D3": -0.52}], "agreement": {"margin": 0.05, "all methods": {"on_each_member's_sign": {"agree": 3, "disagree": 0}, "on_each_pair's_order": {"agree": 2, "disagree": 1}}, "rev-vdW-DF2 against r²SCAN+rVV10": {"on_each_member's_sign": {"agree": 3, "disagree": 0}, "on_each_pair's_order": {"agree": 3, "disagree": 0}, "mean_difference": 0.0967, "mean_absolute_difference_as_percent_of_the_mean_size": 13.4, "mean_absolute_difference_in_changes_between_members_as_percent_of_their_mean_size": 9.9}, "RPBE-D3 against r²SCAN+rVV10": {"on_each_member's_sign": {"agree": 3, "disagree": 0}, "on_each_pair's_order": {"agree": 2, "disagree": 1}, "mean_difference": 0.217, "mean_absolute_difference_as_percent_of_the_mean_size": 30.0, "mean_absolute_difference_in_changes_between_members_as_percent_of_their_mean_size": 32.1}, "HSE06-D3 against r²SCAN+rVV10": {"on_each_member's_sign": {"agree": 3, "disagree": 0}, "on_each_pair's_order": {"agree": 2, "disagree": 1}, "mean_difference": 0.21, "mean_absolute_difference_as_percent_of_the_mean_size": 29.0, "mean_absolute_difference_in_changes_between_members_as_percent_of_their_mean_size": 55.6}, "ωB97M-V against r²SCAN+rVV10": {"on_each_member's_sign": {"agree": 2, "disagree": 0}, "on_each_pair's_order": {"agree": 1, "disagree": 0}, "mean_difference": 0.03, "mean_absolute_difference_as_percent_of_the_mean_size": 5.2, "mean_absolute_difference_in_changes_between_members_as_percent_of_their_mean_size": 2.7}}}]}